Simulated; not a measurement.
{"formula": "In2Zr3OF12", "space_group": "R-3m", "property": "effective masses", "method": {"name": "r²SCAN without spin–orbit coupling or phonons, as the bare bands' conductivity masses, averaged over each edge's carriers at 300 K", "program": "The DFT code and BoltzTraP2 26.3.1"}, "notes": ["A carrier's mass is the harmonic mean over directions.", "The distance to the next band is the least at one k-point, among the states within 0.1 eV of the edge.", "A density-of-states mass gives the effective density of states at 300 K, and can lie under the conductivity mass where a band isn't parabolic.", "Values are capped at 50 mₑ. A heavier mass is only rough, and the interpolation's noise can make it far too light.", "Coordinates of k are in the reciprocal axes of the conventional cell.", "The remaining notes are on the crystal's structure and ground state.", "The gap of a halide in r²SCAN is typically 25 to 35% too narrow, by our tests."], "caution": "Some of these results are doubtful; see the notes after them.", "values": {"electron_mass_mₑ": 31, "electron_masses_by_direction_mₑ": {"in the ab plane": 22, "along c": "over 50"}, "electron_density_of_states_mass_mₑ": 21, "effective_density_of_conduction_states_at_300_K_per_cm3": 2.4e+21, "conduction_bottom_at": "Γ", "distance_to_the_next_conduction_band_eV": 0.0, "hole_mass_mₑ": 4.7, "hole_masses_by_direction_mₑ": {"in the ab plane": 3.2, "along c": "over 50"}, "hole_density_of_states_mass_mₑ": 8.9, "effective_density_of_valence_states_at_300_K_per_cm3": 6.7e+20, "valence_top_at": "near k = (0.34, 0.32, 0)", "distance_to_the_next_valence_band_eV": 0.48}, "structure": {"cell": {"a": 7.725, "c": 29.891}, "sites": [["In", "3a", 0, 0, 0], ["In", "3b", 0, 0, 0.5], ["In", "6c", 0, 0, 0.1453], ["Zr", "18h", 0.151, 0.849, 0.2731], ["O", "6c", 0, 0, 0.2886], ["F", "18f", 0.3509, 0, 0], ["F", "18h", 0.1116, 0.8884, 0.5947], ["F", "18h", 0.1424, 0.8576, 0.2058], ["F", "18h", 0.1657, 0.8343, 0.9253]], "relaxed_in": "r²SCAN", "starting_structure": "a guess, made by putting other elements into another crystal's structure, and relaxing or resizing it with learned potentials"}, "ground_state": {"method": "r²SCAN", "program": "dft", "energy_above_hull_meV_per_atom": 0, "magnetic_order": "none"}, "notes_on_the_results": {"notes": ["Electrons, whose edge lies at Γ: 22.4 mₑ in the ab plane and 140 along c, with a harmonic mean of 31.1. Their density-of-states mass, with all bands and valleys, is 21.0 mₑ. Two bands meet at the edge, to within 5 meV.", "Holes, whose edge lies at a point near k = (0.34, 0.32, 0): 3.22 mₑ in the ab plane and 78 along c, with a harmonic mean of 4.74. Their density-of-states mass, with all bands and valleys, is 8.94 mₑ. At the edge's own wavevector, the next band lies 0.72 eV lower. Among the states within 0.1 eV of the edge, that vertical distance falls to about 0.48 eV."], "on_the_method": {"known_error": "We have no test on bands as narrow as its electrons' and holes', whose masses depend strongly on the functional, and whose real carriers often hop as small polarons."}}, "run_times": {"this_property": ["r²SCAN single point with band energies, 5 runs (36 atoms, 25 k-points): from 10 s (bands at 16 k-points) to 98 s (bands at 320 k-points) on 16 vCPUs (AMD EPYC), summing to 4.3 min.", "r²SCAN single point with band energies (36 atoms, 25 k-points, bands at 2 k-points): 16 s on 4 vCPUs (AMD EPYC).", "BoltzTraP2, band interpolation and Boltzmann transport (36 atoms, 7 bands, 150 irreducible k-points): 4 s on 4 vCPUs (AMD EPYC).", "Together these used 70 vCPU-minutes."]}}